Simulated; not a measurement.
{"formula": "Ba5Pt2Sn", "space_group": "I4/mcm", "property": "orbital make-up of the electronic states", "method": {"name": "r²SCAN, with Löwdin's projections of the states", "program": "our DFT code", "known_error": "In our tests on 61 crystals, our DFT code and VASP agreed within 0.05 eV on a centre and 1 point on a share nine times in ten, but another choice of orbitals often changes a share by 10 to 60% of itself, and typically moves a centre by 0.1 eV, or by 0.3 for an early metal's d and 0.7 for a metal's p."}, "notes": ["Our DFT code projects the states on free atoms' orbitals, made orthogonal by Löwdin's method, and our own script averages over energy, so counts and shares are approximate.", "The values leave out spin–orbit coupling."], "caution": "Some of these results are doubtful; see the notes after them.", "values": {"filled_shells": null, "shares_at_the_fermi_level_percent": null}, "structure": {"cell": {"a": 8.621, "c": 15.922}, "sites": [["Ba", "4c", 0, 0, 0], ["Ba", "16l", 0.1721, 0.6721, 0.1346], ["Pt", "8h", 0.3805, 0.8805, 0], ["Sn", "4a", 0, 0, 0.25]], "relaxed_in": "r²SCAN", "starting_structure": "a guess, made by putting other elements into another crystal's structure, and relaxing or resizing it with learned potentials"}, "ground_state": {"method": "r²SCAN", "program": "our DFT code", "energy_above_hull_meV_per_atom": 23, "magnetic_order": "ferromagnetic", "kind_of_order_is_decided_in_this_method": false}, "notes_on_the_results": {"notes": ["A run for this analysis departs from the ground state's: a moment differs by 0.26 μB. So one of the two isn't converged, or they are in different states. For that reason its figures, which follow, don't count as the crystal's values. Filled states per atom, of the shells that this analysis covers, with their centre, and in brackets their mean energies around the 10% and the 90% mark: Ba 5p, 6.0 electrons at −14.33 eV (−14.90 to −14.04); Pt 5d, 9.5 electrons at −2.94 eV (−3.45 to −2.19); Sn 5s, 1.8 electrons at −6.73 eV (−6.85 to −5.91); Sn 5p, 4.2 electrons at −1.32 eV (−2.34 to −0.82). Energies are from the Fermi level, and states are counted down to −12 eV, or −17 for Ba 5p, Sn 5s and Sn 5p. A shell may have gaps between its marks, and a little weight in a distant band can pull either one far out.", "A run for this analysis departs from the ground state's: a moment differs by 0.26 μB. So one of the two isn't converged, or they are in different states. For that reason its figures, which follow, don't count as the crystal's values. States at the Fermi level, per eV and per atom of each element: Ba 5d 0.784, Pt 5d 0.132, Sn 5s 0.030 and Sn 5p 0.484. So the states there are 63% Ba 5d, 4% Pt 5d, 8% Sn 5p and 25% in other orbitals. The d shell of Ba is wide enough to take in part of its neighbours' states, so its share can be too high. All the states, of both spins, per eV and atom: 0.781 at the Fermi level. Below it they average 0.654 over 0.3 eV and 0.518 over 1.5 eV, and above it 0.860 and 1.118. Within 1.5 eV of the Fermi level, and averaged over about 0.1 eV, that density is highest (1.63) at +1.25 eV. It is lowest (0.070) at −0.65 eV.", "The remaining notes are on the crystal's structure and ground state.", "The magnetic order is undecided, since the lowest states are too close to rank with confidence. DFT often gives a metal weak moments that the real one lacks, so this one's may not be real."]}, "run_times": {"this_property": ["Our DFT code, r²SCAN single point with density of states, 4 runs (16 atoms, 9×9×9 k-mesh for the density of states, spin-polarised): from 2.1 min (5×5×5 k-mesh) to 2.8 min (7×7×7 k-mesh) on 16 vCPUs (AMD EPYC), summing to 9.8 min.", "Of these, the runs added for the analysis of the shells (methods run: r²SCAN) used 79 vCPU-minutes.", "Of these, the runs added for the analysis of the Fermi level (methods run: r²SCAN) used 78 vCPU-minutes.", "A calculation may also rest on runs that weren't added for it."]}}